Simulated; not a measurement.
{"formula": "Cu6GeMoS8", "space_group": "P6_3mc", "property": "Bader charges", "method": {"name": "r²SCAN, with Bader's analysis of the density", "program": "our DFT code", "known_error": "In our tests on over 100 crystals, our DFT code's and VASP's mean charges of an element differed by 0.01 e in the median, and by about 0.3 e at most, in perchlorates, where our DFT code's match a calculation with all the electrons."}, "notes": ["Sites are numbered by element in the order of the structure's list, and are given only where an element's atoms differ by 0.05 e or more.", "A Bader charge is not an oxidation state: in a salt it's usually smaller, and in an alloy it also counts how the atoms share the space.", "Our own script averages the atoms' charges, and gives any maximum of the density on a bond between two like atoms of a non-metal or metalloid to those atoms.", "The remaining notes are on the crystal's structure and ground state.", "r²SCAN puts Cu's and Ag's filled d levels too high, so such a compound's gap is typically 0.6 to 1.1 eV too narrow, and can close."], "values": {"mean_charges_e": {"Cu": 0.55, "Ge": 1.36, "Mo": 1.36, "S": -0.75}, "charges_of_unlike_sites_e": {"S1": -0.84, "S2": -0.67, "S3": -0.83, "S4": -0.68}, "mean_basin_volumes_Å3": {"Cu": 13.4, "Ge": 13.3, "Mo": 13.0, "S": 24.3}}, "structure": {"cell": {"a": 7.507, "c": 12.339}, "sites": [["Cu", "6c", 0.1621, 0.8379, 0], ["Cu", "6c", 0.4975, 0.5025, 0.2497], ["Ge", "2a", 0, 0, 0.2476], ["Mo", "2b", "1/3", "2/3", 0.8767], ["S", "2a", 0, 0, 0.4295], ["S", "2b", "1/3", "2/3", 0.6942], ["S", "6c", 0.1641, 0.8359, 0.1856], ["S", "6c", 0.497, 0.503, 0.9367]], "relaxed_in": "r²SCAN", "starting_structure": "a guess, made by putting other elements into another crystal's structure, and relaxing or resizing it with learned potentials"}, "ground_state": {"method": "r²SCAN", "program": "our DFT code", "energy_above_hull_meV_per_atom": 0, "magnetic_order": "none"}, "run_times": {"this_property": ["Our DFT code, r²SCAN single point with Bader charges (32 atoms, 75 k-points): 1.9 min on 4 vCPUs (AMD EPYC)."]}}